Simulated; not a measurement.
{"formula": "La4Zr3O12", "space_group": "P1", "property": "band gap", "method": {"name": "HSE06, without phonons or spin–orbit coupling, but for the values that name the coupling", "program": "dft"}, "notes": ["HSE06's band edges were sought on its k-mesh, at points where the ground state's bands lie at or near their edges, and where its own levels pointed to a narrower gap. So a place that symmetry doesn't fix is usually taken from those bands, and is only rough.", "Coordinates of k are in the reciprocal axes of the conventional cell."], "structure": {"cell": {"a": 6.622, "b": 6.635, "c": 6.638, "alpha": 98.03, "beta": 98.81, "gamma": 100.44}, "sites": [["La", "1a", 0, 0, 0], ["La", "1a", 0.0981, 0.2662, 0.5671], ["La", "1a", 0.4024, 0.788, 0.7201], ["La", "1a", 0.5629, 0.0938, 0.2636], ["Zr", "1a", 0.3245, 0.5352, 0.1561], ["Zr", "1a", 0.7177, 0.4068, 0.8758], ["Zr", "1a", 0.8445, 0.7008, 0.4631], ["O", "1a", 0.023, 0.3791, 0.9584], ["O", "1a", 0.1016, 0.9446, 0.6737], ["O", "1a", 0.1052, 0.5824, 0.4159], ["O", "1a", 0.275, 0.2513, 0.2676], ["O", "1a", 0.2855, 0.81, 0.0546], ["O", "1a", 0.3974, 0.4544, 0.8392], ["O", "1a", 0.5244, 0.7588, 0.4076], ["O", "1a", 0.6384, 0.0971, 0.9184], ["O", "1a", 0.663, 0.4872, 0.1846], ["O", "1a", 0.7522, 0.3183, 0.5696], ["O", "1a", 0.7701, 0.6994, 0.7692], ["O", "1a", 0.8801, 0.9529, 0.3097]], "relaxed_in": "r²SCAN", "starting_structure": "a guess, made by putting other elements into another crystal's structure, and relaxing or resizing it with learned potentials"}, "values": {"band_gap_eV": 5.47, "gap_type": "indirect", "valence_top_at": "near k = (−0.36, 0.22, 0.05)", "conduction_bottom_at": "zone-boundary point k = (−0.5, 0.5, 0.5)", "least_direct_gap_eV": 5.54, "least_direct_gap_at": "Γ", "band_gap_with_spin_orbit_eV": 5.46}, "ground_state": {"method": "r²SCAN", "program": "dft", "energy_above_hull_meV_per_atom": 65, "band_gap_eV": 4.38, "magnetic_order": "none"}, "notes_on_the_results": {"notes": ["The gap with spin–orbit coupling is HSE06's, less the 0.01 eV that the coupling takes from the gap in r²SCAN on this structure.", "The remaining notes are on the crystal's structure and ground state.", "Another structure of this formula, one built by analogy with a form of Y₄Zr₃O₁₂, in space group P-1, lies 24 meV per atom below the crystal."], "on_the_method": {"known_error": "In our tests on crystals other than halides to which it gave 4 to 6 eV, HSE06 missed 14 measured band gaps by 0.4 eV on average, nearly always too narrow, and 28 edges of absorption by as much, either way."}}, "run_times": {"this_property": ["HSE06 single point with band energies (19 atoms, 3×3×3 k-mesh, bands at 10 k-points): 48 s on 16 vCPUs (AMD EPYC).", "r²SCAN+SOC single point with band energies (19 atoms, 36 k-points, with a search for the band edges over many further k-points): 1.7 min on 16 vCPUs (AMD EPYC).", "Together these used 41 vCPU-minutes.", "Of these, the runs added for a study of the band edges with spin–orbit coupling (methods run: r²SCAN+SOC) used 28 vCPU-minutes.", "A calculation may also rest on runs that weren't added for it."]}}